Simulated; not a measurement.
{"material": "P6₃mc MoN(10-10) on F-43m VFeSb(100)", "family": "metals on semiconductors and insulators", "design": {"substrate": "VFeSb", "film": "MoN", "fit": 1}, "method": "One abrupt interface between two stoichiometric slabs in vacuum, at 0 K, with the film strained to the substrate. Indices are on the axes of each space group's standard setting. Each crystal was relaxed beforehand in r²SCAN+rVV10 in VASP. The learned potential PET-MAD ranked its faces and endings, and with D3 chose the arrangement, and but for magnetic metals and some other magnets set the film's thinning and inner displacements and each slab's far face, which DFT holds as they are. r²SCAN+rVV10 in our DFT code (PAW, 480 eV, dipole correction) relaxed up to 6 Å on each side of the interface, and the same atoms of each slab alone, for up to three pairs of endings. The values are those of the pair with the highest work of separation less the cost of its two cuts, which is the potential's less what the bare slabs gain in DFT. Band edges are those of the unstrained bulk crystals in HSE06, plus any spin–orbit shift from r²SCAN in VASP, lined up by the atoms' potentials in each slab's middle, and followed to the interface along any field there.", "check_against_measurements": {"summary": "The barriers were compared with published measurements on 249 pairs, whatever face was measured and with a pair's two barriers related by its measured gap, and were 0.45 eV off for electrons and 0.53 for holes (root mean square), with the largest misses on wide gaps. Their differences between two substrates under one metal beat predicting none, though for electrons only narrowly without the gaps of over 5 eV, but those between two metals on one substrate didn't: they were 0.44 eV off against 0.38, though 70% of those measured at 0.2 eV or more had the right sign. The works were compared with those of 62 pairs, mostly from liquid drops on ceramics or glass and then raised by 28% (the median by which the solid metals' calculated surface energies exceed their liquids' measured surface tensions), and were 0.76 J/m² too high on average, most of all on nitrides, SiC and diamond, and their differences were worse than predicting none (1.04 against 0.54 J/m²). The dipole is unchecked. Where two metals' barriers were calculated to differ by 0.65 eV or more, the measured difference was typically a third of that, so a ranking of metals is the calculation's, and may not hold in real contacts. The 25 electron barriers that were calculated at 0.6 eV or less, with 1.5 eV or more for holes, were 0.5 eV too low on average. About a fifth of the library was added after this comparison: most of its magnets, ordered alloys and semimetals, every crystal of over 24 atoms, and those with Pr, Nd or a noble gas. Eleven electron barriers with those metals, seven of them Cr's, were then 0.77 eV off, or 0.43 without Cr on BN, which was 2.2 eV too low. Three more were stopped unfinished.", "properties": {"electron barrier": {"bar": "missed, with an error in a change of substrate of 0.63 eV, against a bar of 0.40 and 1.31 for predicting no change", "least_change_taken_as_resolved": "0.65 eV"}, "hole barrier": {"bar": "missed, with an error in a change of substrate of 0.80 eV, against a bar of 0.40 and 1.71 for predicting no change", "least_change_taken_as_resolved": "0.8 eV"}}, "failed": {"a barrier's change between two metals on one substrate": "an error of 0.44 eV, against a bar of 0.40 and 0.38 for predicting no change", "work of separation": "an error in a change of 1.04 J/m², against a bar of 0.45 and 0.54 for predicting no change"}}, "known_limit": "Against measurements of liquid metals on crystals with a gap, this method's works of separation did worse than predicting no change. They are those of ideal, clean faces, and can be many times the measured ones, above all on diamond, SiC and nitrides. Our DFT code often warns that a k-mesh, which is shifted off Γ, lacks the crystal's symmetry. For 107 bulk crystals with that warning, the HSE06 gaps were within 0.1 eV of VASP's. Its effect on the slabs is untested.", "warnings": ["Nothing tests how far the two crystals would react in time, or whether this interface could be grown. Other faces, endings or oxygen contents can give very different values."], "caution": "Some of these results are doubtful; see the notes after them.", "substrate": {"formula": "VFeSb", "space_group": "F-43m", "lattice_lengths_A": [5.738, 5.738, 5.738], "face": "(100)", "cells_in_the_ending": 2, "outer_planes_before_relaxing": "Fe, V₂Sb₂ at 1.4 Å, Fe₂ at 2.9 Å", "on_the_relaxed_bare_face": "each element's outermost atom lies at a depth of 0.0 Å for Fe, 0.9 Å for Sb and 1.3 Å for V", "hse06_gap_eV": 1.44, "r2scan_rvv10_gap_without_spin_orbit_coupling_eV": 0.6, "spin_orbit_coupling_included": true, "bare_ionisation_energy_eV": 4.61, "bare_electron_affinity_eV": 3.16}, "film": {"formula": "MoN", "space_group": "P6_3mc", "lattice_lengths_A": [5.733, 5.733, 5.637], "face": "(10-10)", "cells_in_the_ending": 1, "outer_planes_before_relaxing": "N₂, Mo₄ at 0.8 Å, N₂ at 1.7 Å, N₂ at 2.5 Å", "on_the_relaxed_bare_face": "each element's outermost atom lies at a depth of 0.0 Å for N and 0.8 Å for Mo", "note": "The lattice lengths are the unstrained crystal's, and the bare levels the strained film's.", "bare_work_function_eV": 4.31}, "fit": "1 cell of MoN(10-10) on 2 of VFeSb(100), with [1-210] along [001], in 32.9 Å² and 96 atoms; the film is strained by +1.8% and +0.1% in the plane and −0.4% along its normal", "values": {"electron_barrier_eV": 0.78, "hole_barrier_eV": 0.66, "work_of_separation_J_per_m2": 2.7, "shortest_distance_across_A": 1.99, "interface_dipole_eV": 0.37}, "standard_errors": {"work_of_separation_J_per_m2": 0.05, "electron_barrier_eV": 0.03, "hole_barrier_eV": 0.03, "interface_dipole_eV": 0.03, "shortest_distance_across_A": 0.02}, "definitions": {"electron_barrier_eV": "The substrate's conduction edge less the Fermi level.", "hole_barrier_eV": "The Fermi level less the substrate's valence edge.", "work_of_separation_J_per_m2": "The energy to part the interface into two relaxed slabs, with the film still strained.", "shortest_distance_across_A": "The shortest distance between an atom of the substrate and one of the film.", "interface_dipole_eV": "How far joining raises the film's levels against the substrate's, from where a common vacuum level puts them.", "standard_errors": "Rough allowances for tied endings, a field in a slab, charge in r²SCAN's bands or a semimetal's gap on the k-mesh. They aren't statistical, and leave out the method's own error."}, "search": ["the learned potential PET-MAD, with D3's dispersion, relaxed 32 placings of 2 pairs of endings, and has a work of separation of 2.65 J/m² for this one", "VFeSb(100) is made neutral by a partly filled outer plane, and ends, before relaxing and in 2 cells of its face, in Fe, V₂Sb₂ at 1.4 Å, Fe₂ at 2.9 Å", "MoN ends, before relaxing and in one cell of its face, in N₂, Mo₄ at 0.8 Å, N₂ at 1.7 Å, N₂ at 2.5 Å"], "other_endings": ["in the same DFT with MoN ending in another arrangement of the same planes, which ranks 0.07 J/m² behind: electron barrier 0.84 eV, hole barrier 0.61 eV, dipole +0.31 eV and work of separation 2.61 J/m², with a bare work function of 4.32 eV for MoN and N–V nearest across (its joined cell's furthest atom, of Fe, moved 0.58 Å; less sure, for a field in a slab and states deep in a bare slab's gap)", "another pair of endings ties with the first, in this ranking or in the potential's alone, so its values could have come first"], "bonding": "shortest distance across 1.99 Å (N–V, the film's atom first); contacts within 1.17 times their covalent radii and 0.7 Å of both atoms' shortest: N–V 6.1 per nm² at 1.99 Å, N–Fe 3.0 per nm² at 2.09 Å, Mo–Fe 12.1 per nm² at 2.40–2.72 Å, Mo–Sb 9.1 per nm² at 2.92–3.23 Å", "structure": {"cell_A": [[4.058, 4.058, 0.0], [-4.058, 4.058, 0.0], [0.0, 0.0, 50.4]], "symbols": "Fe V Sb V Sb Fe Fe V Sb V Sb Fe Fe V Sb V Sb Fe Fe V Sb V Sb Fe Fe V Sb V Sb Fe Fe V Sb V Sb Fe Fe V Sb V Sb Fe Fe V Sb V Sb Fe N N Mo Mo Mo Mo N N N N Mo Mo Mo Mo N N N N Mo Mo Mo Mo N N N N Mo Mo Mo Mo N N N N Mo Mo Mo Mo N N N N Mo Mo Mo Mo N N", "substrate_atoms": 48, "positions_from_the_learned_potential_A": [[-0.0, 6.09, 6.8], [-1.72, 6.09, 8.1], [-0.01, 3.74, 7.73], [1.7, 6.09, 8.11], [-0.01, 0.32, 7.73], [-2.03, 4.06, 9.34], [2.02, 4.06, 9.34], [-0.0, 0.0, 10.73], [-2.03, 2.03, 10.82], [0.0, 4.06, 10.73], [2.03, 2.03, 10.82], [-0.0, 6.09, 12.22], [0.0, 2.03, 12.22], [2.03, 2.03, 13.65], [-0.0, 4.06, 13.65], [-2.03, 2.03, 13.65], [0.0, 0.0, 13.65], [-2.03, 4.06, 15.09], [2.03, 4.06, 15.09], [-4.06, 4.06, 16.52], [-2.03, 2.03, 16.52], [0.0, 4.06, 16.52], [2.03, 2.03, 16.52], [0.0, 6.09, 17.96], [0.0, 2.03, 17.96], [2.03, 2.03, 19.39], [0.0, 4.06, 19.39], [-2.03, 2.03, 19.39], [0.0, 0.0, 19.39], [-2.03, 4.06, 20.83], [2.03, 4.06, 20.83], [-4.06, 4.06, 22.26], [-2.03, 2.03, 22.26], [0.0, 4.06, 22.26], [2.03, 2.03, 22.26], [0.0, 6.09, 23.7], [0.0, 2.03, 23.7], [2.04, 2.11, 25.05], [-0.07, 4.05, 25.18], [2.04, 6.02, 25.13], [-3.94, 4.06, 25.15], [-2.06, 3.91, 26.75], [2.07, 4.1, 26.38], [-3.79, 3.84, 28.2], [-1.7, 1.77, 28.05], [-0.08, 4.16, 28.17], [-1.85, 6.17, 27.78], [0.46, 2.52, 29.36], [-0.32, 1.62, 43.6], [1.68, 3.67, 43.6], [3.61, 3.74, 42.9], [1.67, 1.69, 42.8], [-0.25, 3.55, 42.9], [1.76, 5.66, 42.81], [-2.37, 3.67, 42.43], [-0.32, 5.68, 42.43], [0.63, 2.71, 41.3], [2.77, 4.63, 41.3], [0.74, 4.77, 40.54], [-1.43, 2.61, 40.55], [-3.29, 4.73, 40.53], [-1.38, 6.62, 40.55], [-1.27, 4.61, 39.73], [0.62, 6.77, 39.72], [1.72, 3.65, 38.9], [-0.34, 1.66, 38.89], [-2.36, 5.69, 38.19], [-0.3, 7.73, 37.94], [1.67, 5.65, 38.18], [-0.28, 3.71, 37.94], [-0.34, 5.72, 37.23], [-2.34, 3.65, 37.25], [2.64, 4.78, 36.42], [0.79, 2.58, 36.41], [-1.24, 2.77, 35.59], [0.59, 4.61, 35.59], [-1.25, 6.83, 35.58], [-3.46, 4.6, 35.59], [0.77, 6.64, 34.78], [-1.42, 4.79, 34.78], [-0.26, 1.64, 33.95], [1.69, 3.74, 33.94], [-0.35, 7.7, 33.18], [1.76, 1.77, 33.05], [-0.37, 3.67, 33.23], [1.81, 5.77, 33.08], [-2.34, 3.74, 32.41], [-0.26, 5.68, 32.33], [0.62, 2.78, 31.4], [2.79, 4.68, 31.45], [0.78, 4.86, 30.66], [-1.53, 2.69, 30.75], [-3.32, 4.7, 30.84], [-1.4, 6.63, 30.72], [-1.14, 4.65, 29.96], [0.54, 6.95, 29.96]], "relaxed_positions_A": [[-0.0, 6.09, 6.8], [-1.72, 6.09, 8.1], [-0.01, 3.74, 7.73], [1.7, 6.09, 8.11], [-0.01, 0.32, 7.73], [-2.03, 4.06, 9.34], [2.02, 4.06, 9.34], [-0.0, 0.0, 10.73], [-2.03, 2.03, 10.82], [0.0, 4.06, 10.73], [2.03, 2.03, 10.82], [0.0, 6.09, 12.22], [0.0, 2.03, 12.22], [2.03, 2.03, 13.65], [0.0, 4.06, 13.65], [-2.03, 2.03, 13.65], [0.0, 0.0, 13.65], [-2.03, 4.06, 15.09], [2.03, 4.06, 15.09], [-4.06, 4.06, 16.52], [-2.03, 2.03, 16.52], [0.0, 4.06, 16.52], [2.03, 2.03, 16.52], [0.0, 6.09, 17.96], [0.0, 2.03, 17.96], [2.03, 2.03, 19.39], [0.0, 4.06, 19.39], [-2.03, 2.03, 19.39], [0.0, 0.0, 19.39], [-2.03, 4.06, 20.83], [2.03, 4.06, 20.83], [-4.06, 4.06, 22.26], [-2.03, 2.03, 22.26], [0.0, 4.06, 22.26], [2.03, 2.03, 22.26], [0.0, 6.09, 23.7], [0.0, 2.03, 23.7], [2.02, 2.12, 25.04], [-0.11, 4.06, 25.19], [2.02, 6.01, 25.12], [-3.95, 4.06, 25.15], [-2.09, 3.93, 26.81], [2.05, 4.11, 26.34], [-3.78, 3.91, 28.31], [-1.81, 1.74, 28.05], [-0.23, 4.12, 28.32], [-1.9, 6.22, 27.77], [0.42, 2.49, 29.41], [-0.31, 1.6, 43.68], [1.7, 3.65, 43.68], [3.62, 3.73, 42.98], [1.68, 1.68, 42.88], [-0.24, 3.53, 42.98], [1.77, 5.65, 42.88], [-2.36, 3.65, 42.5], [-0.31, 5.67, 42.5], [0.64, 2.69, 41.38], [2.78, 4.61, 41.38], [0.75, 4.75, 40.62], [-1.42, 2.59, 40.62], [-3.27, 4.72, 40.61], [-1.37, 6.6, 40.62], [-1.26, 4.6, 39.8], [0.63, 6.76, 39.8], [1.74, 3.63, 38.98], [-0.33, 1.65, 38.97], [-2.35, 5.67, 38.27], [-0.29, 7.71, 38.02], [1.68, 5.64, 38.26], [-0.27, 3.7, 38.01], [-0.32, 5.7, 37.31], [-2.33, 3.64, 37.33], [2.65, 4.76, 36.5], [0.8, 2.56, 36.48], [-1.23, 2.75, 35.67], [0.61, 4.59, 35.67], [-1.24, 6.81, 35.65], [-3.44, 4.58, 35.67], [0.78, 6.63, 34.85], [-1.4, 4.77, 34.84], [-0.25, 1.63, 34.03], [1.71, 3.72, 34.02], [-0.35, 7.71, 33.24], [1.81, 1.73, 33.14], [-0.33, 3.63, 33.29], [1.8, 5.77, 33.15], [-2.32, 3.72, 32.46], [-0.24, 5.67, 32.4], [0.61, 2.76, 31.48], [2.78, 4.65, 31.5], [0.78, 4.83, 30.76], [-1.54, 2.63, 30.81], [-3.33, 4.7, 30.93], [-1.42, 6.61, 30.78], [-1.15, 4.65, 30.01], [0.56, 6.94, 30.0]], "largest_force_eV_per_A": 0.046}, "notes_on_the_results": {"warnings": ["Alone, the slab of VFeSb has states deep in its gap, as a face that isn't fully reconstructed does. Its bare levels, the dipole and the work may therefore be far from a real surface's, and so may the line-up where the crystals hardly bond."]}, "run_times": ["structure search with the learned potential PET-MAD and D3 (96 atoms): 301 s on 16 vCPUs (AMD EPYC).", "r²SCAN+rVV10 potentials and edges of a bulk crystal in our DFT code (3 atoms): 7 s on 16 vCPUs (Intel Xeon).", "HSE06 band edges of a bulk crystal in our DFT code (3 atoms): 13 s on 16 vCPUs (AMD EPYC).", "r²SCAN+rVV10 relaxation of a slab in our DFT code, 5 runs (48 to 96 atoms): 126 to 409 s each on 16 vCPUs (AMD EPYC).", "r²SCAN+rVV10 single point of a slab in our DFT code, 5 runs (48 to 96 atoms): 30 to 276 s each on 16 vCPUs (AMD EPYC, Intel Xeon)."]}